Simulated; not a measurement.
{"series": "The Σ43 (335)[1-10] symmetric tilt boundary in fluorite crystals", "what_changes": "the crystal", "about": "These values are gathered from the members' own records, and the series may have further members that aren't given here. A pair of members is compared in the methods that have both. The methods disagree on it if two put it in opposite orders, each by more than any stated margin, and it's otherwise too close to tell if one is within that margin. Signs are counted likewise. A percentage is null where the mean size is within the margin. Agreement between methods doesn't show that they're right.", "quantities": [{"quantity": "the boundary's energy, in J/m²", "methods_and_checks": ["DFT at 0 K in the DFT code, on the lowest form that a search with potentials found, but for any that was set aside. r²SCAN relaxed it, and PBEsol and RPBE are single points, scaled to their own bulk volumes. The boundary has the crystal's own composition. The parted faces keep the boundary's repeat, with no larger reconstruction, and may keep part of the boundary. A larger repeat or a further search may find a weaker cut. Our energies of conducting compounds' boundaries have no lab check, as we found no usable measurement."], "members": [{"member": "CoSi2", "note": "So one of another composition may be lower. The grains are distorted even in their middles (an atom's neighbours lie up to 0.13 Å from their places), so the two boundaries interact. ", "r²SCAN": 1.185, "PBEsol": 1.052, "RPBE": 0.946}, {"member": "NiSi2", "r²SCAN": 0.865, "PBEsol": 0.886, "RPBE": 0.762}], "agreement": {"margin": 0.02, "all methods": {"on_each_member's_sign": {"agree": 2, "disagree": 0}, "on_each_pair's_order": {"agree": 1, "disagree": 0}}, "PBEsol against r²SCAN": {"on_each_member's_sign": {"agree": 2, "disagree": 0}, "on_each_pair's_order": {"agree": 1, "disagree": 0}, "mean_difference": -0.056, "mean_absolute_difference_as_percent_of_the_mean_size": 7.5, "mean_absolute_difference_in_changes_between_members_as_percent_of_their_mean_size": 48.1}, "RPBE against r²SCAN": {"on_each_member's_sign": {"agree": 2, "disagree": 0}, "on_each_pair's_order": {"agree": 1, "disagree": 0}, "mean_difference": -0.171, "mean_absolute_difference_as_percent_of_the_mean_size": 16.7, "mean_absolute_difference_in_changes_between_members_as_percent_of_their_mean_size": 42.5}}}, {"quantity": "the work of separation, in J/m²", "methods_and_checks": ["DFT at 0 K in the DFT code, on the lowest form that a search with potentials found, but for any that was set aside. r²SCAN relaxed it, and PBEsol and RPBE are single points, scaled to their own bulk volumes. The boundary has the crystal's own composition. The parted faces keep the boundary's repeat, with no larger reconstruction, and may keep part of the boundary. A larger repeat or a further search may find a weaker cut. Our energies of conducting compounds' boundaries have no lab check, as we found no usable measurement."], "members": [{"member": "CoSi2", "note": "So one of another composition may be lower. The grains are distorted even in their middles (an atom's neighbours lie up to 0.13 Å from their places), so the two boundaries interact. ", "r²SCAN": 2.74, "PBEsol": 2.98, "RPBE": 2.16}, {"member": "NiSi2", "r²SCAN": 1.76, "PBEsol": 1.97, "RPBE": 1.31}], "agreement": {"margin": 0.04, "all methods": {"on_each_member's_sign": {"agree": 2, "disagree": 0}, "on_each_pair's_order": {"agree": 1, "disagree": 0}}, "PBEsol against r²SCAN": {"on_each_member's_sign": {"agree": 2, "disagree": 0}, "on_each_pair's_order": {"agree": 1, "disagree": 0}, "mean_difference": 0.225, "mean_absolute_difference_as_percent_of_the_mean_size": 10.0, "mean_absolute_difference_in_changes_between_members_as_percent_of_their_mean_size": 3.1}, "RPBE against r²SCAN": {"on_each_member's_sign": {"agree": 2, "disagree": 0}, "on_each_pair's_order": {"agree": 1, "disagree": 0}, "mean_difference": -0.515, "mean_absolute_difference_as_percent_of_the_mean_size": 22.9, "mean_absolute_difference_in_changes_between_members_as_percent_of_their_mean_size": 13.3}}}, {"quantity": "the excess volume, in Å³/Å²", "methods_and_checks": ["DFT at 0 K in the DFT code, on the lowest form that a search with potentials found, but for any that was set aside. r²SCAN relaxed it, and PBEsol and RPBE are single points, scaled to their own bulk volumes. The boundary has the crystal's own composition. The parted faces keep the boundary's repeat, with no larger reconstruction, and may keep part of the boundary. A larger repeat or a further search may find a weaker cut. Our energies of conducting compounds' boundaries have no lab check, as we found no usable measurement."], "members": [{"member": "CoSi2", "note": "So one of another composition may be lower. The grains are distorted even in their middles (an atom's neighbours lie up to 0.13 Å from their places), so the two boundaries interact. ", "r²SCAN": 0.1}, {"member": "NiSi2", "r²SCAN": 0.36}]}]}